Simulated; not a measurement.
{"material": "P6₃/mmc InSe(0001) on P2/c GdTaO₄(010)", "family": "junctions of semiconductors and insulators", "design": {"substrate": "GdTaO4", "film": "InSe", "fit": 1}, "method": "One abrupt interface between two stoichiometric slabs in vacuum, at 0 K, with the film strained to the substrate. Indices are on the axes of each space group's standard setting. Each crystal was relaxed beforehand in r²SCAN+rVV10 in VASP. The learned potential PET-MAD ranked its faces and endings, and with D3 chose the arrangement, and but for magnetic metals and some other magnets set the film's thinning and inner displacements and each slab's far face, which DFT holds as they are. r²SCAN+rVV10 in our DFT code (PAW, 480 eV, dipole correction) relaxed up to 6 Å on each side of the interface, and the same atoms of each slab alone, for up to three pairs of endings. The values are those of the pair with the highest work of separation less the cost of its two cuts, which is the potential's less what the bare slabs gain in DFT. Band edges are those of the unstrained bulk crystals in HSE06, plus any spin–orbit shift from r²SCAN in VASP, lined up by the atoms' potentials in each slab's middle, and followed to the interface along any field there.", "check_against_measurements": {"summary": "The valence offsets were compared with published measurements on 103 pairs, whatever face was measured, and the conduction offsets on 40, many of them derived from measured gaps. They were 0.91 and 0.93 eV off (root mean square). Half of the valence offsets were within 0.38 eV, but 19 missed by over 1 eV, and the worst by 3.9 eV. Sorted afterwards, those with a face that is said to be made neutral by a partly filled plane, or with a warning of a field, did no better than predicting no change, and those with a gap of over 6 eV were about 1.2 eV off. The work and the dipole are unchecked. About a fifth of the library was added after this comparison: most of its magnets, ordered alloys and semimetals, every crystal of over 24 atoms, and those with Pr, Nd or a noble gas.", "properties": {"valence offset": {"bar": "missed, with a mean error in a change of 0.92 eV, against a bar of 0.35 and 1.76 for predicting no change", "least_change_taken_as_resolved": "0.95 eV"}, "conduction offset": {"bar": "missed, with a mean error in a change of 0.70 eV, against a bar of 0.35 and 1.42 for predicting no change", "least_change_taken_as_resolved": "0.95 eV"}}}, "known_limit": "Where our DFT code holds a lanthanide's 4f shell in the core, it uses pslibrary's PAW files with an added f projector. That projector was set by agreement with VASP, so a repeat in VASP isn't wholly independent.", "warnings": ["The 4f electrons of Gd are held in the core, as for a trivalent atom, by pslibrary's PAW files with an added f projector that was set by agreement with VASP.", "Nothing tests how far the two crystals would react in time, or whether this interface could be grown. Other faces, endings or oxygen contents can give very different values."], "substrate": {"formula": "GdTaO4", "space_group": "P2/c", "lattice_lengths_A": [5.141, 5.462, 5.326], "face": "(010)", "cells_in_the_ending": 1, "outer_planes_before_relaxing": "O₂, Gd at 0.8 Å, Ta at 1.2 Å, O₂ at 1.9 Å", "on_the_relaxed_bare_face": "each element's outermost atom lies at a depth of 0.0 Å for O, 0.9 Å for Gd and 1.1 Å for Ta", "hse06_gap_eV": 5.6, "r2scan_rvv10_gap_without_spin_orbit_coupling_eV": 4.54, "spin_orbit_coupling_included": true, "bare_ionisation_energy_eV": 8.5, "bare_electron_affinity_eV": 2.89}, "film": {"formula": "InSe", "space_group": "P6_3/mmc", "lattice_lengths_A": [4.026, 4.026, 16.911], "face": "(0001)", "cells_in_the_ending": 1, "outer_planes_before_relaxing": "Se, In at 1.3 Å", "on_the_relaxed_bare_face": "each element's outermost atom lies at a depth of 0.0 Å for Se and 1.3 Å for In", "note": "The lattice lengths are the unstrained crystal's, and the bare levels the strained film's.", "hse06_gap_eV": 1.12, "r2scan_rvv10_gap_without_spin_orbit_coupling_eV": 0.81, "spin_orbit_coupling_included": true, "bare_ionisation_energy_eV": 5.67, "bare_electron_affinity_eV": 4.55}, "fit": "4 cells of InSe(0001) on 2 of GdTaO₄(010), with [1-100] along [101], in 54.4 Å² and 144 atoms; the film is strained by +0.7% and −3.8% in the plane and +1.0% along its normal", "values": {"valence_offset_eV": 2.63, "conduction_offset_eV": -1.85, "work_of_separation_J_per_m2": 0.33, "shortest_distance_across_A": 2.99, "interface_dipole_eV": -0.2, "alignment": "straddling (type I), with the lower conduction edge in InSe and the higher valence edge in InSe"}, "standard_errors": {}, "definitions": {"valence_offset_eV": "The film's valence edge less the substrate's.", "conduction_offset_eV": "The film's conduction edge less the substrate's.", "work_of_separation_J_per_m2": "The energy to part the interface into two relaxed slabs, with the film still strained.", "shortest_distance_across_A": "The shortest distance between an atom of the substrate and one of the film.", "interface_dipole_eV": "How far joining raises the film's levels against the substrate's, from where a common vacuum level puts them."}, "search": ["the learned potential PET-MAD, with D3's dispersion, relaxed 32 placings, and has a work of separation of 0.34 J/m² for this one", "GdTaO₄ ends, before relaxing and in one cell of its face, in O₂, Gd at 0.8 Å, Ta at 1.2 Å, O₂ at 1.9 Å", "InSe ends, before relaxing and in one cell of its face, in Se, In at 1.3 Å", "the potential has no spin, and was given Y in place of Gd"], "other_endings": [], "bonding": "shortest distance across 2.99 Å (Se–O, the film's atom first); contacts within 1.17 times their covalent radii and 0.7 Å of both atoms' shortest: Se–Gd 1.8 per nm² at 3.39 Å", "structure": {"cell_A": [[-4.522, 5.29, 0.0], [-5.76, -5.29, 0.0], [0.0, 0.0, 60.48]], "symbols": "O O Gd Ta O O O O Ta Gd O O O O Gd Ta O O O O Ta Gd O O O O Gd Ta O O O O Ta Gd O O O O Gd Ta O O O O Ta Gd O O O O Gd Ta O O O O Ta Gd O O O O Gd Ta O O O O Ta Gd O O O O Gd Ta O O O O Ta Gd O O O O Gd Ta O O O O Ta Gd O O Se In In Se Se In In Se Se In In Se Se In In Se Se In In Se Se In In Se Se In In Se Se In In Se Se In In Se Se In In Se Se In In Se Se In In Se", "substrate_atoms": 96, "positions_from_the_learned_potential_A": [[-8.85, -0.23, 7.33], [-6.88, -2.41, 7.33], [-4.99, 1.32, 8.29], [-7.87, -1.32, 8.43], [-3.48, 2.73, 9.17], [-6.49, -0.08, 9.18], [-6.85, -2.71, 9.98], [-3.75, 0.06, 9.98], [-2.42, 1.32, 10.67], [-4.68, 3.97, 11.02], [-1.23, 0.51, 11.85], [-3.6, 2.14, 11.85], [-9.05, -0.54, 12.74], [-6.68, -2.1, 12.74], [-4.99, 1.32, 13.57], [-7.87, -1.32, 13.96], [-3.44, 2.69, 14.68], [-6.53, -0.04, 14.68], [-6.84, -2.69, 15.35], [-3.75, 0.04, 15.35], [-2.42, 1.32, 16.07], [-4.68, 3.97, 16.47], [-1.23, 0.54, 17.29], [-3.6, 2.1, 17.29], [-9.05, -0.54, 18.21], [-6.68, -2.1, 18.21], [-4.99, 1.32, 19.03], [-7.87, -1.32, 19.43], [-3.44, 2.69, 20.14], [-6.53, -0.04, 20.14], [-6.84, -2.69, 20.82], [-3.75, 0.04, 20.82], [-2.42, 1.32, 21.53], [-4.68, 3.97, 21.93], [-1.23, 0.54, 22.75], [-3.6, 2.1, 22.75], [-9.05, -0.51, 23.66], [-6.68, -2.14, 23.66], [-4.98, 1.32, 24.47], [-7.87, -1.32, 24.84], [-3.43, 2.7, 25.52], [-6.55, -0.04, 25.53], [-6.8, -2.71, 26.34], [-3.8, 0.08, 26.34], [-2.43, 1.33, 27.04], [-4.69, 3.98, 27.27], [-1.44, 0.27, 28.17], [-3.41, 2.4, 28.17], [-3.71, -0.23, 7.33], [-6.27, 2.88, 7.33], [-5.61, -3.96, 8.29], [-2.73, -1.32, 8.43], [-4.1, -2.56, 9.17], [-1.35, -0.08, 9.18], [-6.23, 2.58, 9.98], [-8.89, 0.06, 9.98], [-7.56, 1.32, 10.67], [-5.3, -1.32, 11.02], [-6.38, 0.51, 11.85], [-4.22, -3.15, 11.85], [-3.91, -0.54, 12.74], [-6.07, 3.18, 12.74], [-5.61, -3.97, 13.57], [-2.73, -1.32, 13.96], [-4.06, -2.6, 14.68], [-1.39, -0.04, 14.68], [-6.22, 2.6, 15.35], [-8.89, 0.04, 15.35], [-7.56, 1.32, 16.07], [-5.3, -1.32, 16.47], [-6.38, 0.54, 17.29], [-4.22, -3.18, 17.29], [-3.91, -0.54, 18.21], [-6.07, 3.18, 18.21], [-5.61, -3.97, 19.03], [-2.73, -1.32, 19.43], [-4.06, -2.6, 20.14], [-1.39, -0.04, 20.14], [-6.22, 2.6, 20.82], [-8.89, 0.04, 20.82], [-7.56, 1.32, 21.53], [-5.3, -1.32, 21.93], [-6.38, 0.54, 22.75], [-4.22, -3.18, 22.75], [-3.91, -0.51, 23.65], [-6.06, 3.16, 23.66], [-5.6, -3.97, 24.47], [-2.72, -1.32, 24.84], [-4.04, -2.6, 25.51], [-1.4, -0.05, 25.53], [-6.18, 2.58, 26.33], [-8.94, 0.07, 26.34], [-7.56, 1.33, 27.03], [-5.3, -1.31, 27.25], [-6.58, 0.25, 28.16], [-4.02, -2.88, 28.16], [-3.83, 0.07, 53.15], [-4.47, -2.13, 51.85], [-4.48, -2.12, 49.06], [-3.83, 0.08, 47.76], [-4.47, -2.12, 44.61], [-3.82, 0.08, 43.31], [-3.82, 0.08, 40.52], [-4.46, -2.13, 39.22], [-3.83, 0.07, 36.06], [-4.49, -2.12, 34.78], [-4.48, -2.13, 32.02], [-3.84, 0.03, 30.66], [-6.71, -2.58, 53.15], [-1.59, 0.51, 51.85], [-1.6, 0.52, 49.06], [-6.71, -2.57, 47.76], [-1.59, 0.52, 44.61], [-6.7, -2.56, 43.31], [-6.7, -2.57, 40.52], [-1.58, 0.52, 39.22], [-6.71, -2.57, 36.06], [-1.6, 0.52, 34.75], [-1.6, 0.51, 31.92], [-6.68, -2.57, 30.65], [-7.53, 1.39, 53.15], [-8.18, -0.81, 51.85], [-8.18, -0.8, 49.06], [-7.53, 1.4, 47.76], [-8.17, -0.8, 44.61], [-7.52, 1.4, 43.31], [-7.52, 1.4, 40.52], [-8.16, -0.8, 39.22], [-7.53, 1.4, 36.06], [-8.18, -0.81, 34.78], [-8.14, -0.86, 32.01], [-7.53, 1.38, 30.82], [-4.65, 4.04, 53.15], [-5.3, 1.84, 51.85], [-5.3, 1.84, 49.06], [-4.65, 4.05, 47.76], [-5.29, 1.85, 44.61], [-4.64, 4.05, 43.31], [-4.64, 4.04, 40.52], [-5.28, 1.84, 39.22], [-4.65, 4.04, 36.06], [-5.29, 1.84, 34.78], [-5.27, 1.79, 32.0], [-4.63, 4.01, 30.71]], "relaxed_positions_A": [[-8.85, -0.23, 7.33], [-6.88, -2.41, 7.33], [-4.99, 1.32, 8.29], [-7.87, -1.32, 8.43], [-3.48, 2.73, 9.17], [-6.49, -0.08, 9.18], [-6.85, -2.71, 9.98], [-3.75, 0.06, 9.98], [-2.42, 1.32, 10.67], [-4.68, 3.97, 11.02], [-1.23, 0.51, 11.85], [-3.6, 2.14, 11.85], [-9.05, -0.54, 12.74], [-6.68, -2.1, 12.74], [-4.99, 1.32, 13.57], [-7.87, -1.32, 13.96], [-3.44, 2.69, 14.68], [-6.53, -0.04, 14.68], [-6.84, -2.69, 15.35], [-3.75, 0.04, 15.35], [-2.42, 1.32, 16.07], [-4.68, 3.97, 16.47], [-1.23, 0.54, 17.29], [-3.6, 2.1, 17.29], [-9.05, -0.54, 18.21], [-6.68, -2.1, 18.21], [-4.99, 1.32, 19.03], [-7.87, -1.32, 19.43], [-3.44, 2.69, 20.14], [-6.53, -0.04, 20.14], [-6.84, -2.69, 20.82], [-3.75, 0.04, 20.82], [-2.42, 1.32, 21.53], [-4.68, 3.97, 21.93], [-1.23, 0.54, 22.75], [-3.6, 2.1, 22.75], [-9.04, -0.51, 23.68], [-6.7, -2.13, 23.68], [-4.98, 1.32, 24.51], [-7.87, -1.32, 24.88], [-3.43, 2.7, 25.57], [-6.55, -0.05, 25.56], [-6.8, -2.71, 26.36], [-3.79, 0.07, 26.36], [-2.42, 1.32, 27.08], [-4.68, 3.97, 27.34], [-1.44, 0.28, 28.23], [-3.39, 2.37, 28.23], [-3.71, -0.23, 7.33], [-6.27, 2.88, 7.33], [-5.61, -3.96, 8.29], [-2.73, -1.32, 8.43], [-4.1, -2.56, 9.17], [-1.35, -0.08, 9.18], [-6.23, 2.58, 9.98], [-8.89, 0.06, 9.98], [-7.56, 1.32, 10.67], [-5.3, -1.32, 11.02], [-6.38, 0.51, 11.85], [-4.22, -3.15, 11.85], [-3.91, -0.54, 12.74], [-6.07, 3.18, 12.74], [-5.61, -3.97, 13.57], [-2.73, -1.32, 13.96], [-4.06, -2.6, 14.68], [-1.39, -0.04, 14.68], [-6.22, 2.6, 15.35], [-8.89, 0.04, 15.35], [-7.56, 1.32, 16.07], [-5.3, -1.32, 16.47], [-6.38, 0.54, 17.29], [-4.22, -3.18, 17.29], [-3.91, -0.54, 18.21], [-6.07, 3.18, 18.21], [-5.61, -3.97, 19.03], [-2.73, -1.32, 19.43], [-4.06, -2.6, 20.14], [-1.39, -0.04, 20.14], [-6.22, 2.6, 20.82], [-8.89, 0.04, 20.82], [-7.56, 1.32, 21.53], [-5.3, -1.32, 21.93], [-6.38, 0.54, 22.75], [-4.22, -3.18, 22.75], [-3.89, -0.51, 23.68], [-6.08, 3.16, 23.68], [-5.61, -3.97, 24.51], [-2.72, -1.32, 24.88], [-4.05, -2.59, 25.56], [-1.4, -0.05, 25.57], [-6.18, 2.58, 26.37], [-8.94, 0.07, 26.36], [-7.56, 1.33, 27.06], [-5.3, -1.32, 27.32], [-6.59, 0.27, 28.21], [-4.01, -2.9, 28.21], [-3.82, 0.05, 53.18], [-4.46, -2.15, 51.88], [-4.47, -2.14, 49.09], [-3.82, 0.06, 47.79], [-4.46, -2.13, 44.64], [-3.81, 0.07, 43.34], [-3.81, 0.06, 40.55], [-4.45, -2.14, 39.24], [-3.82, 0.06, 36.09], [-4.48, -2.13, 34.81], [-4.49, -2.13, 32.05], [-3.85, 0.03, 30.67], [-6.7, -2.59, 53.18], [-1.58, 0.5, 51.88], [-1.59, 0.51, 49.09], [-6.7, -2.58, 47.79], [-1.58, 0.51, 44.64], [-6.69, -2.58, 43.34], [-6.69, -2.58, 40.55], [-1.57, 0.5, 39.24], [-6.7, -2.58, 36.09], [-1.59, 0.51, 34.76], [-1.6, 0.52, 31.93], [-6.68, -2.56, 30.67], [-7.52, 1.38, 53.18], [-8.16, -0.82, 51.88], [-8.17, -0.81, 49.09], [-7.52, 1.39, 47.79], [-8.16, -0.81, 44.64], [-7.51, 1.39, 43.34], [-7.51, 1.38, 40.55], [-8.15, -0.82, 39.24], [-7.52, 1.38, 36.09], [-8.17, -0.83, 34.8], [-8.14, -0.85, 32.03], [-7.53, 1.39, 30.85], [-4.64, 4.02, 53.18], [-5.28, 1.82, 51.88], [-5.29, 1.83, 49.09], [-4.64, 4.03, 47.79], [-5.28, 1.83, 44.64], [-4.63, 4.03, 43.34], [-4.63, 4.03, 40.55], [-5.27, 1.83, 39.24], [-4.64, 4.03, 36.09], [-5.28, 1.83, 34.8], [-5.26, 1.79, 32.03], [-4.63, 4.01, 30.73]], "largest_force_eV_per_A": 0.074}, "run_times": ["structure search with the learned potential PET-MAD and D3 (144 atoms): 198 s on 16 vCPUs (Intel Xeon).", "r²SCAN+rVV10 potentials and edges of a bulk crystal in our DFT code (12 atoms): 5 s on 16 vCPUs (AMD EPYC).", "HSE06 band edges of a bulk crystal in our DFT code (12 atoms): 31 s on 16 vCPUs (AMD EPYC).", "r²SCAN+rVV10 potentials and edges of a bulk crystal in our DFT code (8 atoms): 8 s on 16 vCPUs (Intel Xeon).", "HSE06 band edges of a bulk crystal in our DFT code (8 atoms): 14 s on 16 vCPUs (Intel Xeon).", "r²SCAN+rVV10 relaxation of a slab in our DFT code, 2 runs (96 to 144 atoms): 422 to 1,110 s each on 16 vCPUs (AMD EPYC, Intel Xeon).", "r²SCAN+rVV10 single point of a slab in our DFT code, 2 runs (96 to 144 atoms): 256 to 1,477 s each on 16 vCPUs (AMD EPYC, Intel Xeon).", "r²SCAN+rVV10 relaxation of a slab in our DFT code (48 atoms): 44 s on 16 vCPUs (Intel Xeon).", "r²SCAN+rVV10 single point of a slab in our DFT code (48 atoms): 47 s on 16 vCPUs (AMD EPYC)."]}